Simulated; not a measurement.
{"property": "wetting of a surface by a metal: the energies of its first pseudomorphic layers", "metal": "V", "substrate": "TiN(111), with a full layer of O in the places of the next N", "series": ["Whole layers on TiN(111), with a full layer of O in the places of the next N, by the metal", "Whole layers of V, by the substrate"], "slab": "The slab was cut from the bulk crystal, with 7 atomic layers, of which 4 are Ti. The lowest 3 are held at the bulk's places. A held layer of O covers its back. Its cell has 9 atoms. The full, ordered layer is an idealised ending.", "method": "Plane-wave PAW DFT, with a dipole correction, a 16×16 k-mesh and 0.15 eV of Gaussian smearing, from which the energies are extrapolated to none. r²SCAN+rVV10 (cutoff 570 eV) chose the structures. PBEsol (510 eV), rev-vdW-DF2 (510 eV) and RPBE (510 eV) relaxed those again wherever they give a value, with no wider search. All are on r²SCAN+rVV10's lattice. In the DFT code each final energy had a search for lower electronic states with collinear spins, which doesn't try every magnetic order. There is no spin–orbit, zero-point or thermal term, and no vibrations were calculated. The free atom is in each method's lowest state, which needn't be the real atom's.", "search": "Each layer has one atom in the face's smallest cell. It was relaxed from several symmetric places on each of the lowest stacks so far. Each method then relaxed the best again from a shifted start with no symmetry, while the other places may be saddles. The face's smallest cell allows nothing with a longer period, such as a slightly denser or looser layer, a dislocation, a ripple, or an alloy or antiferromagnetic order within a layer, any of which could lie lower. The clean face is unreconstructed too, which favours wetting where the real one reconstructs.", "definitions": "A layer's energy is the best stack's with it less the best without it, for each atom, over the unstrained bulk metal. If the first is negative, a whole layer is lower than large islands on this bare surface, so the metal wets it in equilibrium. If it's positive, this pseudomorphic layer alone doesn't wet.", "known_errors": "This method missed our own mark against measurements. In r²SCAN+rVV10 the first layer's sign gave the observed growth in 29 of 35 pairs, and wrongly said 'wets' in 1 and 'does not wet' in 5, while guessing that metals alone are wetted gets 29. Most of the latter misses are cobalt's. Real growth needn't be in equilibrium, and no nitride or carbide was among those pairs. On twelve of their own faces, metals' layers, which should be zero, were within 0.04 eV of it (about 1% of their cohesive energies). The smallest cell can hold a layer that isn't stable. ", "doubts": ["Some of these results are doubtful; see the notes after them."], "layers'_energies_over_the_bulk_metal_eV": {"layer 1": {"r²SCAN+rVV10": 1.32, "PBEsol": 1.73, "rev-vdW-DF2": 1.55, "RPBE": 1.53}, "layer 2": {"r²SCAN+rVV10": -0.17, "PBEsol": -0.24, "rev-vdW-DF2": -0.22, "RPBE": -0.13}, "layer 3": {"r²SCAN+rVV10": 0.38, "PBEsol": 0.28, "rev-vdW-DF2": 0.26, "RPBE": 0.24}}, "agreement_on_the_sign": {"layer 1": "all 4 methods agree", "layer 2": "all 4 methods agree", "layer 3": "all 4 methods agree"}, "first_layer's_change_of_the_surface_energy_J_per_m2": {"r²SCAN+rVV10": 2.73, "PBEsol": 3.58, "rev-vdW-DF2": 3.22, "RPBE": 3.17}, "first_layer's_binding_against_free_atoms_eV": {"r²SCAN+rVV10": 3.6, "PBEsol": 4.25, "rev-vdW-DF2": 4.01, "RPBE": 3.31}, "free_atom's_unpaired_electrons": {"r²SCAN+rVV10": 5.0, "PBEsol": 5.0, "rev-vdW-DF2": 5.0, "RPBE": 5.0}, "bulk_metal_cohesive_energy_eV": {"r²SCAN+rVV10": 4.91, "PBEsol": 5.97, "rev-vdW-DF2": 5.56, "RPBE": 4.83}, "in_r²SCAN+rVV10": {"surface_cell_ang": [[2.587, -1.494], [0.0, 2.987]], "bulk_metal": "bcc, with a = 2.975 Å", "principal_strains_of_the_layers_percent": {"against its own bcc (110)": [23.0, 0.4], "against fcc (111) at the same volume per atom": [12.7, 12.7]}, "clean_slab": {"work_function_eV": 5.64}, "with 1 layer": {"neighbours_beneath_from_the_first_layer_up": ["1 O at 1.94 Å, and straight above O at a depth of 1.94 Å"], "top_layer's_other_places_over_this_one_eV": {"3 O at 2.11 Å, and straight above N at a depth of 3.69 Å": 0.02, "3 O at 2.15 Å, and straight above Ti at a depth of 2.67 Å": 0.11}, "bader_charges_from_the_first_layer_up_e": [0.36], "Hirshfeld_moments_from_the_first_layer_up_muB": [2.85], "top_layer's_d_band_centre_within_-10_to_8_eV_of_the_Fermi_level_eV": 1.06, "work_function_eV": 3.78, "atoms_ang": ["O 0.000 0.000 2.000", "Ti 1.725 0.000 2.950", "N 0.862 1.494 4.170", "Ti 0.000 0.000 5.389", "N 1.725 0.000 6.614", "Ti 0.862 1.494 7.844", "N 0.000 0.000 9.060", "Ti 1.725 0.000 10.231", "O 0.862 1.494 11.331", "V 0.862 1.494 13.272"]}, "with 2 layers": {"neighbours_beneath_from_the_first_layer_up": ["1 O at 2.11 Å and 2 O at 2.23 Å, and straight above N at a depth of 3.77 Å", "2 V at 2.41 Å"], "bader_charges_from_the_first_layer_up_e": [0.65, 0.0], "Hirshfeld_moments_from_the_first_layer_up_muB": [1.28, -2.52], "top_layer's_d_band_centre_within_-10_to_8_eV_of_the_Fermi_level_eV": 0.87, "work_function_eV": 3.59, "atoms_ang": ["O 0.000 0.000 2.000", "Ti 1.725 0.000 2.950", "N 0.862 1.494 4.170", "Ti 0.000 0.000 5.389", "N 1.725 0.000 6.618", "Ti 0.863 1.492 7.860", "N 0.000 0.000 9.069", "Ti 1.724 0.001 10.190", "O 0.864 1.490 11.496", "V 2.638 -1.582 12.843", "V 3.929 -3.818 14.732"]}, "with 3 layers": {"neighbours_beneath_from_the_first_layer_up": ["1 O at 2.09 Å and 2 O at 2.19 Å, and straight above N at a depth of 3.72 Å", "2 V at 2.51 Å", "2 V at 2.42 Å, and straight above V at a depth of 3.92 Å"], "bader_charges_from_the_first_layer_up_e": [0.66, 0.08, -0.07], "Hirshfeld_moments_from_the_first_layer_up_muB": [-1.33, 0.96, -2.58], "top_layer's_d_band_centre_within_-10_to_8_eV_of_the_Fermi_level_eV": 0.87, "work_function_eV": 3.74, "atoms_ang": ["O 0.000 0.000 2.000", "Ti 1.725 0.000 2.950", "N 0.862 1.494 4.170", "Ti 0.000 0.000 5.389", "N 1.723 0.000 6.618", "Ti 0.858 1.493 7.853", "N -0.003 0.000 9.069", "Ti 1.722 0.000 10.195", "O 0.858 1.493 11.496", "V 2.501 -1.494 12.784", "V 5.090 -4.481 14.800", "V 5.117 -5.975 16.706"]}}, "notes_on_the_results": {"doubts": ["The program questioned the state or energy of the free atom in PBEsol (fractionally_occupied_shell) and the free atom in rev-vdW-DF2 (fractionally_occupied_shell).", "With the stack of 2, a layer moved from r²SCAN+rVV10's structure by 0.4 Å in PBEsol, 0.4 Å in rev-vdW-DF2 and 0.5 Å in RPBE, so that energy is of another structure, which also affects any that is counted from it."]}, "run_times": ["r²SCAN+rVV10 relaxation of a clean slab (9 atoms): 68 s on 16 vCPUs (AMD EPYC).", "r²SCAN+rVV10 relaxation of whole layers, with the search for lower states, in the DFT code, 39 runs (10 to 12 atoms): 159 to 3,116 s each on 8 vCPUs (AMD EPYC, Intel Xeon).", "r²SCAN+rVV10 relaxation of whole layers from a shifted start, with no symmetry, in the DFT code, 3 runs (10 to 12 atoms): 140 to 664 s each on 8 vCPUs (AMD EPYC, Intel Xeon).", "PBEsol relaxation of a clean slab (9 atoms): 6 s on 16 vCPUs (AMD EPYC).", "PBEsol relaxation of whole layers, with the search for lower states, in the DFT code, 3 runs (10 to 12 atoms): 75 to 950 s each on 8 vCPUs (AMD EPYC, Intel Xeon).", "PBEsol relaxation of whole layers from a shifted start, with no symmetry, in the DFT code, 3 runs (10 to 12 atoms): 60 to 225 s each on 8 vCPUs (AMD EPYC, Intel Xeon).", "rev-vdW-DF2 relaxation of a clean slab (9 atoms): 8 s on 16 vCPUs (AMD EPYC).", "rev-vdW-DF2 relaxation of whole layers, with the search for lower states, in the DFT code, 3 runs (10 to 12 atoms): 76 to 602 s each on 8 vCPUs (AMD EPYC, Intel Xeon).", "rev-vdW-DF2 relaxation of whole layers from a shifted start, with no symmetry, in the DFT code, 3 runs (10 to 12 atoms): 63 to 190 s each on 8 vCPUs (AMD EPYC, Intel Xeon).", "RPBE relaxation of a clean slab (9 atoms): 7 s on 16 vCPUs (AMD EPYC).", "RPBE relaxation of whole layers, with the search for lower states, in the DFT code, 3 runs (10 to 12 atoms): 48 to 489 s each on 8 vCPUs (AMD EPYC, Intel Xeon).", "RPBE relaxation of whole layers from a shifted start, with no symmetry, in the DFT code, 3 runs (10 to 12 atoms): 53 to 173 s each on 8 vCPUs (AMD EPYC, Intel Xeon).", "r²SCAN+rVV10 single point of a clean slab, with the search for lower states, in the DFT code (9 atoms): 57 s on 16 vCPUs (AMD EPYC).", "r²SCAN+rVV10 states of a free atom in the DFT code (1 atoms): 83 s on 8 vCPUs (AMD EPYC).", "r²SCAN+rVV10 relaxation of a bulk metal in the DFT code (1 atoms): 23 s on 8 vCPUs (AMD EPYC).", "PBEsol single point of a clean slab, with the search for lower states, in the DFT code (9 atoms): 28 s on 16 vCPUs (AMD EPYC).", "PBEsol states of a free atom in the DFT code (1 atoms): 27 s on 8 vCPUs (AMD EPYC).", "PBEsol relaxation of a bulk metal in the DFT code (1 atoms): 10 s on 8 vCPUs (AMD EPYC).", "rev-vdW-DF2 single point of a clean slab, with the search for lower states, in the DFT code (9 atoms): 32 s on 16 vCPUs (AMD EPYC).", "rev-vdW-DF2 states of a free atom in the DFT code (1 atoms): 82 s on 8 vCPUs (AMD EPYC).", "rev-vdW-DF2 relaxation of a bulk metal in the DFT code (1 atoms): 11 s on 8 vCPUs (AMD EPYC).", "RPBE single point of a clean slab, with the search for lower states, in the DFT code (9 atoms): 29 s on 16 vCPUs (AMD EPYC).", "RPBE states of a free atom in the DFT code (1 atoms): 34 s on 8 vCPUs (AMD EPYC).", "RPBE relaxation of a bulk metal in the DFT code (1 atoms): 10 s on 8 vCPUs (AMD EPYC)."]}